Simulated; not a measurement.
{"formula": "SrVOF5", "space_group": "Pbcm", "property": "band gap", "method": {"name": "HSE06, without phonons or spin–orbit coupling, but for the values that name the coupling", "program": "dft"}, "notes": ["Coordinates of k are in the reciprocal axes of the conventional cell."], "values": {"band_gap_eV": 5.13, "gap_type": "direct", "valence_top_at": "Γ", "conduction_bottom_at": "Γ", "least_direct_gap_eV": 5.13, "band_gap_with_spin_orbit_eV": 5.13}, "structure": {"cell": {"a": 4.754, "b": 9.703, "c": 9.34}, "sites": [["Sr", "4c", 0.0039, 0.25, 0], ["V", "4d", 0.3953, 0.5487, 0.25], ["O", "4d", 0.3532, 0.9441, 0.25], ["F", "4d", 0.0515, 0.6883, 0.25], ["F", "8e", 0.1778, 0.0315, 0.6105], ["F", "8e", 0.5132, 0.6694, 0.1108]], "relaxed_in": "r²SCAN", "starting_structure": "a guess, made by putting other elements into another crystal's structure, and relaxing or resizing it with learned potentials"}, "ground_state": {"method": "r²SCAN", "program": "dft", "energy_above_hull_meV_per_atom": 0, "band_gap_eV": 3.37, "magnetic_order": "none"}, "notes_on_the_results": {"notes": ["The conduction bands are as low at the zone-boundary point k = (0, 0.5, 0), to within 0.01 eV.", "Spin–orbit coupling doesn't change the gap in r²SCAN on this structure, and so is taken not to change HSE06's."], "on_the_method": {"known_error": "In our tests on 35 oxides of early transition metals to which it gave over 4 eV, HSE06's gap was always wider than the measured one, mostly an edge of absorption, by 1.0 eV on average."}}, "run_times": {"this_property": ["HSE06 single point with band energies (32 atoms, 12 k-points, bands at 4 k-points): 40 s on 16 vCPUs (AMD EPYC).", "r²SCAN+SOC single point with band energies (32 atoms, 24 k-points, with a search for the band edges over many further k-points): 41 s on 16 vCPUs (AMD EPYC).", "Together these used 22 vCPU-minutes.", "Of these, the runs added for a study of the band edges with spin–orbit coupling (methods run: r²SCAN+SOC) used 11 vCPU-minutes.", "A calculation may also rest on runs that weren't added for it."]}}